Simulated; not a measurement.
{"subject": "Diffusion of the Ni vacancy along the coincidence interface of NiAl(110) with Ta-terminated WC-type TaN(0001)", "series": ["Vacancies, alone or with a guest, diffusing along the coincidence interface of NiAl(110) with Ta-terminated WC-type TaN(0001), in which the moving element changes", "Diffusion of the Ni vacancy along interfaces of NiAl (CsCl type), in which the liner or cap changes"], "method": "Plane-wave PAW r²SCAN, at a cutoff of 510 eV, with no spin–orbit coupling, zero-point energy, tunnelling or entropy. The periodic cell has 296 sites and one defect, 11.8 Å from its images. Its size is fixed, as are the atoms at its second interface, 12.5 Å away through the NiAl and 11.0 Å on the other side. The perfect crystal's cell has 128 sites, and meshes that are about as dense. A learned potential proposed the defect's forms and the hops between them, some of several atoms at once, from 4.5 Å into the NiAl, where heights are negative, to 1.0 Å beyond the interface. An optimiser of ours then relaxed on r²SCAN's forces the forms that might be lowest, and the forms and saddles of the lowest routes, aiming at 0.03 eV/Å, on 3 k-points and with a Gaussian smearing of 0.25 eV. Those runs had no spin. For some lesser hop it found only a path that stays under the route's top, and no saddle. Hops in which atoms pass from site to site in a ring round the cell, or that take an antisite about half its width from the rest of the defect, were left out. Each relaxed hop was traced from end to end, in steps that move no atom by more than about 1 Å, so a short one may have no points but its ends and its top. No frequencies were calculated. Each energy is a single point on 17 k-points, with a search for lower electronic states, extrapolated from a smearing of 0.15 eV. There the program solves a few k-points and interpolates to the rest, and the search's trials take a coarser mesh. The other methods are such single points on r²SCAN's deciding structures, on 17 k-points, scaled to their own volume of NiAl: PBEsol (480 eV, lengths × 0.9993) and RPBE (480 eV, lengths × 1.0186). Lengths, charges and moments are r²SCAN's. A route is a chain of hops that carries the defect on without end, at least partly along the named direction, and its migration barrier is its highest point over that defect's lowest form. Either element could hop into the vacancy, making antisites near it (up to three in the search's starts), so the defect is any such group that lacks one Ni atom, and it travels whole. Routes that need a second vacancy are left out. The clean interface has the crystal's composition, and a strongly bound defect may mean that a real one doesn't. Each migration barrier counts from the lowest state in its own cell, so where the interface binds the mover it can have a higher one than the crystal and still carry more.", "known_errors": "In random cases without a gap, a second search, twice as hard and on another potential, changed the easiest direction's value by 0.03 eV on average (2% of the mean value), and by over 0.1 eV in 4 of 32, and the other direction's by 0.02 eV on average (1% of the mean value), and by over 0.1 eV in 3 of 32. In tests, mostly of metals' grain boundaries, a new search in a cell of about twice the area changed the easiest direction's value by 0.15 eV on average (8% of the mean value), and by over 0.1 eV in 7 of 12, and the other direction's by 0.13 eV on average (6% of the mean value), and by over 0.1 eV in 3 of 11. One ordered boundary or interface at 0 K isn't a real one, which is more disordered and has many routes. ", "lab_check": "This sort missed its lab check, of activation energies along wires' interfaces. Differences between liners or caps were off by 0.39 eV, or 128% of their measured size. Real liners and caps are often amorphous, and ours are crystals.", "clean_interface": {"method": "r²SCAN", "surface_cells_of_wire_and_partner": [13, 20], "angle_between_their_shortest_lattice_vectors_deg": 16.1, "wire_strain_percent": 0, "partner_principal_strains_percent": [1.5, -0.6], "wire_thickness_A": 12.5, "partner_thickness_A": 11.0, "wire_atoms_in_a_full_layer": 26, "wire_atoms_added_at_the_interface": 0, "wires_outer_layers": [{"atoms": 26, "spacing_from_the_partners_first_layer_A": 2.31}], "pairs_across_the_interface": {"Al-N": {"shortest_A": 3.79}, "Al-Ta": {"shortest_A": 2.63, "within_3.49_A": {"pairs_per_nm2": 24.5, "mean_A": 2.92}}, "Ni-N": {"shortest_A": 3.62}, "Ni-Ta": {"shortest_A": 2.47, "within_3.53_A": {"pairs_per_nm2": 26.5, "mean_A": 2.9}}}, "work_of_separation_J_m2": 4.13, "work_of_parting_one_layer_within_the_wire_J_m2": 3.11, "found_by": "learned potentials' searches over translations and the number of the wire's formula units, with the lowest forms relaxed in r²SCAN. The orientation and termination were chosen, and the interface was kept sharp."}, "doubts": ["Some of these results are doubtful; see the notes after them."], "in_the_perfect_crystal": [{"defect": "the Ni vacancy", "searched": {"PET-MAD": {"starts": 131, "forms": 58, "paths": 58}, "r²SCAN": {"forms": 8, "paths": 1, "further_tops_looked_at": 1}}, "forms": [{"form": "A", "emptiest_Ni_site_before_it_was_emptied": {"neighbours_A": {"Al": [2.48, 2.48, 2.48, 2.48, 2.48, 2.48, 2.48, 2.48], "Ni": [2.86, 2.86, 2.86, 2.86, 2.86, 2.86]}, "next_atom_beyond_those_A": 4.05, "Voronoi_volume_A3": 11.7}, "nearest_atom_to_that_site_now_A": 2.42, "over_the_lowest_form_eV": {"r²SCAN": 0.0}}, {"form": "B", "antisites": ["Al on Ni, 5.0 Å from the empty site", "Ni on Al, 2.5 Å from the empty site"], "element_of_the_empty_site": "Ni", "emptiest_Ni_site_before_it_was_emptied": {"neighbours_A": {"Al": [2.48, 2.48, 2.48, 2.48, 2.48, 2.48, 2.48, 2.48], "Ni": [2.86, 2.86, 2.86, 2.86, 2.86, 2.86]}, "next_atom_beyond_those_A": 4.05, "Voronoi_volume_A3": 11.7}, "nearest_atom_to_that_site_now_A": 2.22, "over_the_lowest_form_eV": {"r²SCAN": 2.16}}, {"form": "C", "antisites": ["Al on Ni, 4.0 Å from the empty site", "Ni on Al, 2.5 Å from the empty site"], "element_of_the_empty_site": "Ni", "emptiest_Ni_site_before_it_was_emptied": {"neighbours_A": {"Al": [2.48, 2.48, 2.48, 2.48, 2.48, 2.48, 2.48, 2.48], "Ni": [2.86, 2.86, 2.86, 2.86, 2.86, 2.86]}, "next_atom_beyond_those_A": 4.05, "Voronoi_volume_A3": 11.7}, "nearest_atom_to_that_site_now_A": 2.24, "over_the_lowest_form_eV": {"r²SCAN": 2.18}}, {"form": "D", "antisites": ["Al on Ni, 5.0 Å from the empty site", "Ni on Al, 4.7 Å from the empty site"], "element_of_the_empty_site": "Ni", "emptiest_Ni_site_before_it_was_emptied": {"neighbours_A": {"Al": [2.48, 2.48, 2.48, 2.48, 2.48, 2.48, 2.48, 2.48], "Ni": [2.86, 2.86, 2.86, 2.86, 2.86, 2.86]}, "next_atom_beyond_those_A": 4.05, "Voronoi_volume_A3": 11.7}, "nearest_atom_to_that_site_now_A": 2.21, "over_the_lowest_form_eV": {"r²SCAN": 2.27}}, {"form": "E", "antisites": ["Al on Ni, 4.0 Å from the empty site", "Ni on Al, 4.7 Å from the empty site"], "element_of_the_empty_site": "Ni", "emptiest_Ni_site_before_it_was_emptied": {"neighbours_A": {"Al": [2.48, 2.48, 2.48, 2.48, 2.48, 2.48, 2.48, 2.48], "Ni": [2.86, 2.86, 2.86, 2.86, 2.86, 2.86]}, "next_atom_beyond_those_A": 4.05, "Voronoi_volume_A3": 11.7}, "nearest_atom_to_that_site_now_A": 2.35, "over_the_lowest_form_eV": {"r²SCAN": 2.28}}, {"form": "F", "antisites": ["Al on Ni, 2.9 Å from the empty site", "Ni on Al, 2.5 Å from the empty site"], "element_of_the_empty_site": "Ni", "emptiest_Ni_site_before_it_was_emptied": {"neighbours_A": {"Al": [2.48, 2.48, 2.48, 2.48, 2.48, 2.48, 2.48, 2.48], "Ni": [2.86, 2.86, 2.86, 2.86, 2.86, 2.86]}, "next_atom_beyond_those_A": 4.05, "Voronoi_volume_A3": 11.7}, "nearest_atom_to_that_site_now_A": 2.31, "over_the_lowest_form_eV": {"r²SCAN": 2.4}}, {"form": "G", "antisites": ["Al on Ni, 2.9 Å from the empty site", "Ni on Al, 4.7 Å from the empty site"], "element_of_the_empty_site": "Ni", "emptiest_Ni_site_before_it_was_emptied": {"neighbours_A": {"Al": [2.48, 2.48, 2.48, 2.48, 2.48, 2.48, 2.48, 2.48], "Ni": [2.86, 2.86, 2.86, 2.86, 2.86, 2.86]}, "next_atom_beyond_those_A": 4.05, "Voronoi_volume_A3": 11.7}, "nearest_atom_to_that_site_now_A": 2.43, "over_the_lowest_form_eV": {"r²SCAN": 2.49}}, {"form": "H", "antisites": ["Al on Ni, 5.0 Å from the empty site", "Ni on Al, 2.5 Å from the empty site"], "element_of_the_empty_site": "Ni", "emptiest_Ni_site_before_it_was_emptied": {"neighbours_A": {"Al": [2.48, 2.48, 2.48, 2.48, 2.48, 2.48, 2.48, 2.48], "Ni": [2.86, 2.86, 2.86, 2.86, 2.86, 2.86]}, "next_atom_beyond_those_A": 4.05, "Voronoi_volume_A3": 11.7}, "nearest_atom_to_that_site_now_A": 2.07, "over_the_lowest_form_eV": {"r²SCAN": 2.59}}], "main_hops": [{"hop": 1, "between_forms": ["A", "A"], "atoms_that_move_A": [["Ni", 2.95]], "Ni_at_the_top": {"neighbours_A": {"Al": [2.23, 2.25, 2.25, 2.27]}, "next_atom_beyond_those_A": 3.16, "Voronoi_volume_A3": 15.3}, "top_over_its_two_ends_eV": {"r²SCAN": [2.79, 2.79]}, "top_over_the_lowest_form_eV": {"r²SCAN": 2.79}}], "lowest_route_in_any_direction": {"hops_in_a_repeat": 1, "repeat_A": 2.86, "highest_hop": 1, "migration_barrier_eV": {"r²SCAN": 2.79, "PBEsol": 2.64, "RPBE": 2.38}}}], "at_the_interface": [{"defect": "the Ni vacancy", "searched": {"PET-MAD": {"starts": 810, "forms": 282, "paths": 816}, "r²SCAN": {"forms": 20, "paths": 15, "further_tops_looked_at": 9}}, "forms": [{"form": "A", "emptiest_Ni_site_before_it_was_emptied": {"height_A": -1.28, "neighbours_A": {"Al": [2.36, 2.4, 2.44, 2.45, 2.51, 2.64], "Ta": [2.48], "Ni": [2.71, 2.76, 2.84]}, "next_atom_beyond_those_A": 3.03, "Voronoi_volume_A3": 12.7}, "nearest_atom_to_that_site_now_A": 1.99, "over_the_lowest_form_eV": {"r²SCAN": 0.0}}, {"form": "B", "emptiest_Ni_site_before_it_was_emptied": {"height_A": -1.25, "neighbours_A": {"Al": [2.38, 2.41, 2.46, 2.47, 2.56, 2.61], "Ta": [2.47], "Ni": [2.71, 2.76, 2.81]}, "next_atom_beyond_those_A": 3.08, "Voronoi_volume_A3": 12.8}, "nearest_atom_to_that_site_now_A": 2.0, "over_the_lowest_form_eV": {"r²SCAN": 0.02}}, {"form": "C", "emptiest_Ni_site_before_it_was_emptied": {"height_A": -3.3, "neighbours_A": {"Al": [2.39, 2.44, 2.45, 2.46, 2.46, 2.48, 2.5, 2.54], "Ni": [2.74, 2.81, 2.85, 2.89]}, "next_atom_beyond_those_A": 3.03, "Voronoi_volume_A3": 11.7}, "nearest_atom_to_that_site_now_A": 2.31, "over_the_lowest_form_eV": {"r²SCAN": 0.36}}, {"form": "D", "emptiest_Ni_site_before_it_was_emptied": {"height_A": -3.35, "neighbours_A": {"Al": [2.33, 2.39, 2.44, 2.46, 2.46, 2.53, 2.54, 2.58], "Ni": [2.73, 2.79, 2.82, 2.89]}, "next_atom_beyond_those_A": 2.97, "Voronoi_volume_A3": 11.6}, "nearest_atom_to_that_site_now_A": 2.0, "over_the_lowest_form_eV": {"r²SCAN": 0.37}}, {"form": "E", "emptiest_Ni_site_before_it_was_emptied": {"height_A": -3.33, "neighbours_A": {"Al": [2.37, 2.41, 2.45, 2.46, 2.46, 2.48, 2.53, 2.55], "Ni": [2.76, 2.77, 2.81, 2.85]}, "next_atom_beyond_those_A": 3.08, "Voronoi_volume_A3": 11.6}, "nearest_atom_to_that_site_now_A": 2.28, "over_the_lowest_form_eV": {"r²SCAN": 0.4}}, {"form": "F", "emptiest_Ni_site_before_it_was_emptied": {"height_A": -3.2, "neighbours_A": {"Al": [2.46, 2.46, 2.47, 2.47, 2.48, 2.48, 2.48, 2.49], "Ni": [2.74, 2.85, 2.93, 2.94, 3.02, 3.03]}, "next_atom_beyond_those_A": 3.94, "Voronoi_volume_A3": 11.8}, "nearest_atom_to_that_site_now_A": 2.38, "over_the_lowest_form_eV": {"r²SCAN": 0.56}}, {"form": "G", "emptiest_Ni_site_before_it_was_emptied": {"height_A": -3.13, "neighbours_A": {"Al": [2.46, 2.48, 2.48, 2.49, 2.5, 2.51, 2.51, 2.55], "Ni": [2.76, 2.83, 2.86, 2.95, 2.95, 2.99]}, "next_atom_beyond_those_A": 3.9, "Voronoi_volume_A3": 12.0}, "nearest_atom_to_that_site_now_A": 2.41, "over_the_lowest_form_eV": {"r²SCAN": 0.6}}, {"form": "H", "emptiest_Ni_site_before_it_was_emptied": {"height_A": -1.02, "neighbours_A": {"Al": [2.36, 2.39, 2.47, 2.47, 2.55, 2.83], "Ta": [2.52, 2.8], "Ni": [2.55, 2.93]}, "next_atom_beyond_those_A": 3.16, "Voronoi_volume_A3": 12.9}, "nearest_atom_to_that_site_now_A": 2.12, "over_the_lowest_form_eV": {"r²SCAN": 0.67}}, {"form": "I", "antisites": ["Al on Ni, 3.8 Å from the empty site", "Ni on Al, 2.5 Å from the empty site"], "element_of_the_empty_site": "Ni", "emptiest_Ni_site_before_it_was_emptied": {"height_A": -3.3, "neighbours_A": {"Al": [2.39, 2.44, 2.45, 2.46, 2.46, 2.48, 2.5, 2.54], "Ni": [2.74, 2.81, 2.85, 2.89]}, "next_atom_beyond_those_A": 3.03, "Voronoi_volume_A3": 11.7}, "nearest_atom_to_that_site_now_A": 2.24, "over_the_lowest_form_eV": {"r²SCAN": 1.35}}, {"form": "J", "antisites": ["Al on Ni, 3.0 Å from the empty site", "Ni on Al, 2.5 Å from the empty site"], "element_of_the_empty_site": "Ni", "emptiest_Ni_site_before_it_was_emptied": {"height_A": -1.28, "neighbours_A": {"Al": [2.36, 2.4, 2.44, 2.45, 2.51, 2.64], "Ta": [2.48], "Ni": [2.71, 2.76, 2.84]}, "next_atom_beyond_those_A": 3.03, "Voronoi_volume_A3": 12.7}, "nearest_atom_to_that_site_now_A": 2.04, "over_the_lowest_form_eV": {"r²SCAN": 1.81}}, {"form": "K", "antisites": ["Al on Ni, 3.8 Å from the empty site", "Ni on Al, 2.4 Å from the empty site"], "element_of_the_empty_site": "Ni", "emptiest_Ni_site_before_it_was_emptied": {"height_A": -0.98, "neighbours_A": {"Al": [2.36, 2.39, 2.47, 2.55, 2.55, 2.91], "Ni": [2.48], "Ta": [2.48, 2.8]}, "next_atom_beyond_those_A": 3.03, "Voronoi_volume_A3": 12.9}, "nearest_atom_to_that_site_now_A": 1.99, "over_the_lowest_form_eV": {"r²SCAN": 2.29}}], "main_hops": [{"hop": 1, "between_forms": ["J", "C"], "atoms_that_move_A": [["Ni", 2.47], ["Al", 2.4]], "Ni_at_the_top": {"height_A": -0.83, "neighbours_A": {"Al": [2.21, 2.53, 2.65, 2.65], "Ni": [2.3], "Ta": [2.38, 2.62]}, "next_atom_beyond_those_A": 2.99, "Voronoi_volume_A3": 13.9}, "top_over_its_two_ends_eV": {"r²SCAN": [0.65, 2.1]}, "top_over_the_lowest_form_eV": {"r²SCAN": 2.46}}, {"hop": 2, "between_forms": ["A", "C"], "atoms_that_move_A": [["Ni", 3.13]], "Ni_at_the_top": {"height_A": -2.5, "neighbours_A": {"Al": [2.14, 2.2, 2.25, 2.33]}, "next_atom_beyond_those_A": 2.86, "Voronoi_volume_A3": 14.1}, "top_over_its_two_ends_eV": {"r²SCAN": [2.57, 2.21]}, "top_over_the_lowest_form_eV": {"r²SCAN": 2.57}}, {"hop": 3, "between_forms": ["K", "I"], "atoms_that_move_A": [["Al", 2.21], ["Al", 2.12]], "Al_at_the_top": {"height_A": -3.16, "neighbours_A": {"Ni": [2.46, 2.47, 2.62, 2.87, 2.88], "Al": [2.54, 2.55, 2.6, 2.62, 2.68, 2.8, 2.87]}, "next_atom_beyond_those_A": 3.14, "Voronoi_volume_A3": 13.3}, "top_over_its_two_ends_eV": {"r²SCAN": [0.34, 1.28]}, "top_over_the_lowest_form_eV": {"r²SCAN": 2.63}}, {"hop": 4, "between_forms": ["K", "J"], "atoms_that_move_A": [["Ni", 2.1], ["Ni", 2.05]], "Ni_at_the_top": {"height_A": -1.18, "neighbours_A": {"Ni": [2.35, 2.4], "Al": [2.39, 2.44, 2.51, 2.55], "Ta": [2.49]}, "next_atom_beyond_those_A": 2.93, "Voronoi_volume_A3": 13.1}, "top_over_its_two_ends_eV": {"r²SCAN": [0.38, 0.86]}, "top_over_the_lowest_form_eV": {"r²SCAN": 2.67}}], "lowest_route_along_[001]": {"hops_in_a_repeat": 8, "repeat_A": {"[001]": 14.32, "[1-10]": 4.05}, "highest_hop": 4, "migration_barrier_eV": {"r²SCAN": 2.67, "PBEsol": 2.53, "RPBE": 2.34}}, "lowest_route_along_[1-10]": {"hops_in_a_repeat": 8, "repeat_A": {"[001]": 14.32, "[1-10]": 4.05}, "highest_hop": 4, "migration_barrier_eV": {"r²SCAN": 2.67, "PBEsol": 2.53, "RPBE": 2.34}}}], "result": {"in the perfect crystal": {"migration_barrier_eV": {"r²SCAN": 2.79, "PBEsol": 2.64, "RPBE": 2.38}}, "along [001]": {"migration_barrier_eV": {"r²SCAN": 2.67, "PBEsol": 2.53, "RPBE": 2.34}}, "along [1-10]": {"migration_barrier_eV": {"r²SCAN": 2.67, "PBEsol": 2.53, "RPBE": 2.34}}, "segregation_energy_eV_negative_if_bound": {"r²SCAN": -0.49, "PBEsol": -0.44, "RPBE": -0.39}, "easiest_top_over_the_lowest_state_in_the_perfect_crystal_eV": {"r²SCAN": 2.18, "PBEsol": 2.09, "RPBE": 1.95}, "easiest_direction_less_the_perfect_crystal_eV": {"r²SCAN": -0.12, "PBEsol": -0.11, "RPBE": -0.04}, "agreement": "In r²SCAN and PBEsol the migration barrier is lower along the interface. In RPBE the difference is within 0.05 eV of zero. They span 0.08 eV, or 67% of the largest.", "with_the_segregation_energy_counted": {"about": "That difference plus the segregation energy is the change in the activation energy of the flux that this defect carries, while it's dilute and in equilibrium with the perfect crystal. A strongly bound one soon fills its sites, and then gains less. Another defect may carry more.", "easiest_direction_less_the_perfect_crystal_eV": {"r²SCAN": -0.61, "PBEsol": -0.55, "RPBE": -0.43}, "agreement": "The methods agree on the sign. In r²SCAN, PBEsol and RPBE that flux has a lower activation energy along the interface. They span 0.18 eV, or 30% of the largest."}, "log10_rates": {"about": "The common logarithm of (kT/h) exp(−E/kT), per second, with that migration barrier as E. The prefactor is assumed, and entropies and correlation are left out, so it may be off by a few powers of ten. It's for a defect that is already there.", "at_100_C": {"easiest direction": {"r²SCAN": -23.2, "PBEsol": -21.3, "RPBE": -18.7, "spread": 4.5}, "perfect crystal": {"r²SCAN": -24.8, "PBEsol": -22.8, "RPBE": -19.3, "spread": 5.5}}, "at_400_C": {"easiest direction": {"r²SCAN": -6.8, "PBEsol": -5.8, "RPBE": -4.4, "spread": 2.4}, "perfect crystal": {"r²SCAN": -7.7, "PBEsol": -6.6, "RPBE": -4.7, "spread": 3.0}}}}, "structures": {"of": "the Ni vacancy, at the interface, relaxed in r²SCAN", "cell_A": [[-8.5906, 8.0993, 0.0], [-5.7271, -12.149, 0.0], [-0.0582, 0.4346, 23.472]], "interface_at_z_A": 11.74, "symbols": "Al Al Al Al Al Al Al Al Al Al Al Al Al N N N N N N N N N N N N N N N N N N N N Ta Ta Ta Ta Ta Ta Ta Ta Ta Ta Ta Ta Ta Ta Ta Ta Ta Ta Ta Ta Ni Ni Ni Ni Ni Ni Ni Ni Ni Ni Ni Ni Ni Al Al Al Al Al Al Al Al Al Al Al Al Al Al Al Al Al Al Al Al Al Al Al Al Al Al Al Al Al Al Al Al Al Al Al Al Al Al Al Al Al Al Al Al Al Al Al Al Al Al Al Al Al Al Al Al Al Al Al Al Al Al Al Al Al Ta Ta Ta Ta Ta Ta Ta Ta Ta Ta Ta Ta Ta Ta Ta Ta Ta Ta Ta Ta N N N N N N N N N N N N N N N N N N N N Ta Ta Ta Ta Ta Ta Ta Ta Ta Ta Ta Ta Ta Ta Ta Ta Ta Ta Ta Ta N N N N N N N N N N N N N N N N N N N N Ta Ta Ta Ta Ta Ta Ta Ta Ta Ta Ta Ta Ta Ta Ta Ta Ta Ta Ta Ta Ni Ni Ni Ni Ni Ni Ni Ni Ni Ni Ni Ni Ni Ni Ni Ni Ni Ni Ni Ni Ni Ni Ni Ni Ni Ni Ni Ni Ni Ni Ni Ni Ni Ni Ni Ni Ni Ni Ni Ni Ni Ni Ni Ni Ni Ni Ni Ni Ni Ni Ni Ni Ni Ni Ni Ni Ni Ni Ni Ni Ni Ni Ni Ni", "lowest_form_A": [[3.98, 1.94, 0.38], [3.86, 6.14, 0.37], [6.63, -1.96, 0.76], [6.76, 2.29, 0.41], [6.88, 6.43, 0.41], [6.65, 10.15, 0.38], [9.5, -2.37, 0.36], [9.32, 2.02, 0.49], [9.72, 6.19, 0.52], [3.87, -1.6, 0.38], [12.14, 1.88, 0.44], [12.32, 5.94, 0.4], [9.38, -5.87, 0.36], [4.22, 6.55, 20.05], [7.08, 7.33, 20.07], [3.52, 3.7, 20.08], [6.37, 4.5, 20.1], [9.24, 5.31, 20.11], [2.79, 0.86, 20.07], [5.66, 1.66, 20.1], [8.54, 2.48, 20.09], [11.43, 3.31, 20.09], [7.81, 10.17, 20.08], [4.94, -1.16, 20.11], [7.82, -0.34, 20.09], [10.7, 0.48, 20.05], [4.97, 9.37, 20.08], [9.96, 8.14, 20.08], [7.13, -3.19, 20.1], [9.97, -2.36, 20.05], [12.12, 6.14, 20.08], [9.26, -5.2, 20.05], [5.68, 12.22, 20.07], [3.76, 8.17, 21.52], [6.63, 8.91, 21.55], [3.02, 5.34, 21.52], [5.82, 6.12, 21.52], [8.69, 6.94, 21.54], [2.3, 2.49, 21.53], [5.16, 3.28, 21.54], [8.04, 4.05, 21.6], [10.93, 4.97, 21.6], [1.61, -0.35, 21.52], [4.39, 0.44, 21.56], [7.35, 1.25, 21.55], [10.27, 2.1, 21.53], [13.14, 2.91, 21.53], [3.75, -2.44, 21.5], [6.64, -1.56, 21.6], [9.51, -0.69, 21.48], [5.93, -4.38, 21.54], [8.85, -3.58, 21.54], [8.06, -6.39, 21.52], [2.24, 0.24, 0.31], [2.59, 3.9, 0.33], [5.13, -3.79, 0.32], [5.72, 0.19, 0.23], [5.4, 4.26, 0.3], [5.15, 8.22, 0.25], [7.6, -4.04, 0.21], [8.22, -0.26, 0.26], [8.16, 4.39, 0.48], [8.35, 8.36, 0.34], [10.76, -0.13, 0.26], [10.86, 3.87, 0.51], [13.75, 3.96, 0.28], [3.88, 4.13, 2.38], [12.35, 0.03, 2.38], [6.73, 0.11, 2.47], [6.71, 4.21, 2.45], [6.72, 8.25, 2.38], [0.91, 0.08, 2.36], [9.51, 0.03, 2.42], [9.52, 4.15, 2.52], [9.57, 8.23, 2.45], [3.87, 0.15, 2.41], [12.36, 4.06, 2.43], [6.62, -3.99, 2.48], [9.5, -4.04, 2.4], [3.82, 6.19, 4.4], [12.4, 2.12, 4.46], [6.67, 2.14, 4.53], [6.68, 6.21, 4.46], [6.69, 10.24, 4.41], [0.94, 2.14, 4.41], [9.51, 2.14, 4.55], [9.55, 6.19, 4.53], [3.78, -1.89, 4.53], [3.82, 2.14, 4.43], [6.68, -5.96, 4.5], [6.66, -1.9, 4.54], [9.56, -1.92, 4.48], [3.84, 8.25, 6.43], [12.43, 4.21, 6.49], [6.65, 4.18, 6.54], [6.71, 8.23, 6.43], [0.93, 0.16, 6.42], [9.55, -3.88, 6.45], [9.55, 4.19, 6.57], [9.52, 8.24, 6.55], [3.78, 0.14, 6.48], [3.82, 4.2, 6.43], [6.67, -3.88, 6.53], [6.66, 0.15, 6.56], [9.52, 0.17, 6.49], [12.5, 2.24, 8.5], [6.71, -5.82, 8.55], [6.63, 6.15, 8.55], [6.66, 10.27, 8.55], [0.97, 2.27, 8.52], [9.58, -1.79, 8.51], [9.58, 6.21, 8.58], [3.72, -1.89, 8.6], [3.74, 2.15, 8.52], [3.81, 6.25, 8.46], [6.66, -1.78, 8.59], [6.62, 2.16, 8.59], [9.6, 2.24, 8.56], [12.51, 4.4, 10.56], [6.78, -3.53, 10.57], [6.66, 7.87, 10.57], [0.8, 0.35, 10.51], [9.75, -3.78, 10.46], [9.63, 0.49, 10.58], [9.54, 8.24, 10.59], [3.44, 0.2, 10.52], [3.75, 4.0, 10.52], [3.87, 8.32, 10.21], [6.62, 0.06, 10.59], [6.5, 4.31, 10.58], [9.66, 4.04, 10.58], [3.75, 8.14, 12.83], [6.65, 9.02, 12.95], [3.04, 5.31, 12.84], [5.98, 6.14, 12.87], [8.76, 6.95, 12.91], [2.33, 2.46, 12.76], [5.2, 3.31, 12.89], [8.03, 4.11, 12.9], [10.89, 4.89, 12.9], [1.68, -0.37, 12.9], [4.55, 0.46, 12.9], [7.35, 1.27, 12.9], [10.13, 2.06, 12.88], [13.06, 2.86, 12.89], [3.76, -2.37, 12.92], [6.63, -1.62, 12.88], [9.47, -0.83, 12.91], [5.83, -4.43, 12.91], [8.67, -3.62, 12.87], [8.04, -6.48, 12.86], [4.25, 6.52, 14.3], [7.11, 7.35, 14.38], [3.51, 3.68, 14.3], [6.4, 4.51, 14.36], [9.25, 5.31, 14.36], [2.84, 0.86, 14.32], [5.68, 1.68, 14.35], [8.52, 2.48, 14.36], [11.38, 3.27, 14.34], [7.84, 10.18, 14.38], [4.97, -1.17, 14.36], [7.82, -0.37, 14.35], [10.66, 0.45, 14.32], [4.95, 9.37, 14.34], [9.96, 8.15, 14.38], [7.08, -3.21, 14.36], [9.96, -2.41, 14.33], [12.1, 6.11, 14.34], [9.25, -5.24, 14.3], [5.68, 12.18, 14.34], [3.76, 8.14, 15.74], [6.62, 8.96, 15.79], [3.04, 5.31, 15.74], [5.91, 6.13, 15.77], [8.77, 6.93, 15.79], [2.33, 2.48, 15.72], [5.19, 3.29, 15.77], [8.05, 4.1, 15.78], [10.92, 4.9, 15.78], [1.62, -0.35, 15.77], [4.48, 0.46, 15.77], [7.34, 1.26, 15.78], [10.2, 2.07, 15.77], [13.06, 2.88, 15.77], [3.77, -2.38, 15.79], [6.63, -1.57, 15.78], [9.49, -0.77, 15.76], [5.91, -4.41, 15.78], [8.77, -3.61, 15.75], [8.06, -6.44, 15.75], [4.24, 6.53, 17.19], [7.1, 7.34, 17.22], [3.52, 3.69, 17.19], [6.38, 4.5, 17.22], [9.25, 5.31, 17.23], [2.81, 0.86, 17.2], [5.67, 1.67, 17.22], [8.53, 2.48, 17.22], [11.4, 3.29, 17.22], [7.82, 10.18, 17.22], [4.96, -1.16, 17.23], [7.81, -0.36, 17.22], [10.68, 0.46, 17.2], [4.95, 9.36, 17.21], [9.97, 8.14, 17.23], [7.1, -3.19, 17.22], [9.97, -2.39, 17.19], [12.11, 6.12, 17.21], [9.26, -5.22, 17.19], [5.67, 12.2, 17.2], [3.76, 8.16, 18.64], [6.62, 8.96, 18.66], [3.04, 5.32, 18.63], [5.9, 6.12, 18.65], [8.77, 6.93, 18.67], [2.33, 2.49, 18.64], [5.19, 3.29, 18.66], [8.06, 4.1, 18.68], [10.92, 4.91, 18.67], [1.61, -0.35, 18.65], [4.47, 0.46, 18.66], [7.34, 1.27, 18.67], [10.21, 2.09, 18.66], [13.07, 2.9, 18.65], [3.76, -2.38, 18.66], [6.63, -1.57, 18.68], [9.49, -0.75, 18.63], [5.91, -4.4, 18.66], [8.78, -3.58, 18.64], [8.06, -6.42, 18.64], [2.38, 2.1, 2.35], [10.93, -2.03, 2.35], [5.19, -1.91, 2.59], [5.35, 2.15, 2.44], [5.3, 6.19, 2.38], [5.19, 10.18, 2.38], [8.15, -1.99, 2.55], [8.1, 2.15, 2.55], [8.17, 6.22, 2.49], [2.43, -1.87, 2.38], [10.86, 2.07, 2.52], [10.99, 6.13, 2.53], [8.01, -6.04, 2.41], [2.4, 4.15, 4.39], [10.95, 0.13, 4.44], [5.25, 0.11, 4.49], [5.26, 4.17, 4.46], [5.25, 8.22, 4.37], [13.82, 4.14, 4.42], [8.1, 0.09, 4.51], [8.1, 4.18, 4.54], [8.13, 8.21, 4.44], [2.37, 0.15, 4.39], [10.97, 4.15, 4.52], [5.22, -3.92, 4.53], [8.09, -3.92, 4.47], [10.99, -1.85, 6.46], [11.0, 2.17, 6.52], [5.21, 2.15, 6.52], [5.25, 6.23, 6.46], [5.29, 10.26, 6.45], [8.12, -5.88, 6.47], [8.09, 2.18, 6.59], [8.11, 6.18, 6.55], [2.35, -1.85, 6.52], [2.37, 2.17, 6.45], [10.98, 6.24, 6.53], [5.21, -1.87, 6.59], [8.11, -1.87, 6.54], [10.97, 0.22, 8.41], [11.09, 4.26, 8.56], [5.15, 4.16, 8.53], [5.34, 8.25, 8.39], [13.87, 4.3, 8.46], [8.16, -3.79, 8.52], [8.09, 4.18, 8.61], [8.07, 8.18, 8.58], [2.26, 0.16, 8.44], [2.42, 4.25, 8.43], [5.25, -3.85, 8.59], [5.12, 0.16, 8.59], [8.15, 0.22, 8.6], [11.44, 2.31, 10.73], [11.09, 6.35, 10.66], [4.75, 6.17, 10.73], [5.42, 10.09, 10.71], [8.13, -5.55, 10.56], [8.38, -1.69, 10.61], [8.27, 6.0, 10.61], [7.93, 10.17, 10.7], [10.92, -1.62, 10.57], [4.94, -1.71, 10.73], [5.19, 2.02, 10.65], [7.94, 2.31, 10.65]], "top_of_the_easiest_route_A": [[3.98, 1.94, 0.38], [3.86, 6.14, 0.37], [6.63, -1.96, 0.76], [6.76, 2.29, 0.41], [6.88, 6.43, 0.41], [6.65, 10.15, 0.38], [9.5, -2.37, 0.36], [9.32, 2.02, 0.49], [9.72, 6.19, 0.52], [3.87, -1.6, 0.38], [12.14, 1.88, 0.44], [12.32, 5.94, 0.4], [9.38, -5.87, 0.36], [4.22, 6.55, 20.05], [7.08, 7.33, 20.07], [3.52, 3.7, 20.08], [6.37, 4.5, 20.1], [9.24, 5.31, 20.11], [2.79, 0.86, 20.07], [5.66, 1.66, 20.1], [8.54, 2.48, 20.09], [11.43, 3.31, 20.09], [7.81, 10.17, 20.08], [4.94, -1.16, 20.11], [7.82, -0.34, 20.09], [10.7, 0.48, 20.05], [4.97, 9.37, 20.08], [9.96, 8.14, 20.08], [7.13, -3.19, 20.1], [9.97, -2.36, 20.05], [12.12, 6.14, 20.08], [9.26, -5.2, 20.05], [5.68, 12.22, 20.07], [3.76, 8.17, 21.52], [6.63, 8.91, 21.55], [3.02, 5.34, 21.52], [5.82, 6.12, 21.52], [8.69, 6.94, 21.54], [2.3, 2.49, 21.53], [5.16, 3.28, 21.54], [8.04, 4.05, 21.6], [10.93, 4.97, 21.6], [1.61, -0.35, 21.52], [4.39, 0.44, 21.56], [7.35, 1.25, 21.55], [10.27, 2.1, 21.53], [13.14, 2.91, 21.53], [3.75, -2.44, 21.5], [6.64, -1.56, 21.6], [9.51, -0.69, 21.48], [5.93, -4.38, 21.54], [8.85, -3.58, 21.54], [8.06, -6.39, 21.52], [2.24, 0.24, 0.31], [2.59, 3.9, 0.33], [5.13, -3.79, 0.32], [5.72, 0.19, 0.23], [5.4, 4.26, 0.3], [5.15, 8.22, 0.25], [7.6, -4.04, 0.21], [8.22, -0.26, 0.26], [8.16, 4.39, 0.48], [8.35, 8.36, 0.34], [10.76, -0.13, 0.26], [10.86, 3.87, 0.51], [13.75, 3.96, 0.28], [3.92, 4.12, 2.37], [12.39, 0.03, 2.38], [6.82, 0.12, 2.47], [6.77, 4.21, 2.44], [6.75, 8.25, 2.38], [0.94, 0.08, 2.36], [9.57, 0.04, 2.43], [9.59, 4.17, 2.53], [9.63, 8.25, 2.45], [3.93, 0.15, 2.4], [12.4, 4.07, 2.43], [6.7, -3.97, 2.5], [9.55, -4.04, 2.4], [3.89, 6.19, 4.42], [12.48, 2.13, 4.47], [6.79, 2.14, 4.52], [6.76, 6.22, 4.46], [6.75, 10.24, 4.4], [1.0, 2.14, 4.41], [9.62, 2.16, 4.57], [9.65, 6.21, 4.53], [3.87, -1.88, 4.51], [3.9, 2.13, 4.4], [6.77, -5.94, 4.51], [6.79, -1.89, 4.56], [9.68, -1.91, 4.52], [3.96, 8.26, 6.46], [12.55, 4.23, 6.52], [6.79, 4.19, 6.51], [6.82, 8.23, 6.41], [1.03, 0.17, 6.41], [9.68, -3.88, 6.48], [9.68, 4.2, 6.57], [9.64, 8.25, 6.52], [3.91, 0.14, 6.45], [3.97, 4.17, 6.32], [6.82, -3.86, 6.56], [6.8, 0.14, 6.54], [9.7, 0.18, 6.55], [12.65, 2.28, 8.55], [6.86, -5.8, 8.59], [6.83, 6.18, 8.52], [6.84, 10.33, 8.52], [1.11, 2.3, 8.55], [9.74, -1.69, 8.59], [9.7, 6.22, 8.58], [3.86, -1.86, 8.57], [4.01, 2.04, 8.42], [4.15, 6.43, 8.66], [6.82, -1.82, 8.58], [6.77, 2.16, 8.56], [9.73, 2.23, 8.58], [12.63, 4.4, 10.58], [6.83, -3.52, 10.59], [6.97, 8.0, 10.5], [0.99, 0.58, 10.55], [9.96, -3.73, 10.67], [9.8, 0.48, 10.6], [9.68, 8.25, 10.58], [3.62, 0.24, 10.42], [2.82, 4.32, 8.64], [4.32, 8.38, 10.44], [6.79, -0.02, 10.6], [6.56, 4.26, 10.52], [9.74, 4.0, 10.59], [3.56, 8.15, 12.91], [6.52, 9.0, 12.9], [2.96, 5.3, 12.85], [5.85, 6.12, 12.76], [8.69, 6.97, 12.88], [2.19, 2.42, 12.8], [5.12, 3.31, 12.83], [7.99, 4.13, 12.88], [10.86, 4.91, 12.9], [1.59, -0.42, 12.91], [4.49, 0.46, 12.9], [7.28, 1.3, 12.91], [10.07, 2.07, 12.9], [12.99, 2.85, 12.9], [3.7, -2.37, 12.92], [6.58, -1.61, 12.9], [9.38, -0.81, 12.92], [5.78, -4.42, 12.92], [8.59, -3.62, 12.92], [7.96, -6.48, 12.88], [4.16, 6.51, 14.3], [7.03, 7.34, 14.32], [3.45, 3.67, 14.29], [6.32, 4.52, 14.3], [9.19, 5.32, 14.34], [2.76, 0.85, 14.32], [5.62, 1.69, 14.34], [8.46, 2.49, 14.36], [11.33, 3.28, 14.35], [7.77, 10.16, 14.37], [4.92, -1.17, 14.36], [7.75, -0.36, 14.37], [10.58, 0.46, 14.36], [4.87, 9.36, 14.35], [9.9, 8.15, 14.38], [7.02, -3.2, 14.38], [9.88, -2.4, 14.35], [12.04, 6.12, 14.36], [9.17, -5.24, 14.33], [5.61, 12.18, 14.34], [3.7, 8.14, 15.76], [6.57, 8.95, 15.77], [2.99, 5.31, 15.74], [5.85, 6.13, 15.73], [8.72, 6.94, 15.77], [2.28, 2.47, 15.74], [5.14, 3.3, 15.74], [8.0, 4.11, 15.77], [10.87, 4.91, 15.78], [1.57, -0.36, 15.77], [4.43, 0.46, 15.77], [7.29, 1.27, 15.78], [10.15, 2.08, 15.78], [13.02, 2.88, 15.77], [3.72, -2.38, 15.79], [6.57, -1.57, 15.79], [9.43, -0.76, 15.78], [5.86, -4.41, 15.79], [8.72, -3.6, 15.77], [8.01, -6.44, 15.77], [4.2, 6.53, 17.19], [7.06, 7.33, 17.2], [3.49, 3.69, 17.19], [6.35, 4.51, 17.2], [9.21, 5.31, 17.22], [2.78, 0.86, 17.2], [5.63, 1.68, 17.21], [8.5, 2.49, 17.22], [11.36, 3.3, 17.22], [7.78, 10.17, 17.21], [4.92, -1.16, 17.23], [7.78, -0.35, 17.23], [10.65, 0.46, 17.21], [4.92, 9.36, 17.21], [9.93, 8.14, 17.23], [7.07, -3.19, 17.23], [9.93, -2.38, 17.2], [12.08, 6.12, 17.22], [9.22, -5.22, 17.2], [5.64, 12.2, 17.21], [3.74, 8.16, 18.64], [6.6, 8.96, 18.65], [3.03, 5.32, 18.64], [5.88, 6.12, 18.64], [8.75, 6.93, 18.66], [2.31, 2.48, 18.64], [5.17, 3.29, 18.65], [8.04, 4.1, 18.67], [10.9, 4.92, 18.68], [1.6, -0.35, 18.65], [4.46, 0.46, 18.66], [7.32, 1.27, 18.67], [10.19, 2.09, 18.66], [13.05, 2.9, 18.66], [3.74, -2.38, 18.66], [6.61, -1.57, 18.68], [9.47, -0.75, 18.64], [5.89, -4.4, 18.67], [8.76, -3.58, 18.65], [8.04, -6.42, 18.65], [2.42, 2.09, 2.35], [10.97, -2.03, 2.37], [5.27, -1.9, 2.61], [5.41, 2.15, 2.43], [5.33, 6.19, 2.38], [5.22, 10.18, 2.38], [8.22, -1.98, 2.55], [8.17, 2.17, 2.56], [8.23, 6.23, 2.49], [2.47, -1.86, 2.38], [10.92, 2.08, 2.53], [11.05, 6.17, 2.52], [8.06, -6.03, 2.41], [2.46, 4.13, 4.38], [11.05, 0.14, 4.46], [5.36, 0.12, 4.48], [5.37, 4.17, 4.4], [5.31, 8.22, 4.38], [13.89, 4.14, 4.43], [8.24, 0.1, 4.53], [8.21, 4.2, 4.53], [8.21, 8.22, 4.43], [2.44, 0.14, 4.38], [11.07, 4.17, 4.54], [5.34, -3.89, 4.53], [8.2, -3.91, 4.49], [11.18, -1.89, 6.62], [11.14, 2.19, 6.56], [5.36, 2.16, 6.47], [5.35, 6.22, 6.49], [5.39, 10.26, 6.47], [8.24, -5.87, 6.52], [8.22, 2.19, 6.59], [8.23, 6.19, 6.52], [2.46, -1.85, 6.48], [2.48, 2.18, 6.44], [11.12, 6.25, 6.54], [5.34, -1.87, 6.57], [8.29, -1.86, 6.58], [11.23, 0.27, 8.54], [11.19, 4.28, 8.59], [5.27, 4.16, 8.43], [5.54, 8.33, 8.42], [14.03, 4.31, 8.51], [8.36, -3.74, 8.6], [8.22, 4.17, 8.6], [8.24, 8.23, 8.49], [2.4, 0.19, 8.4], [5.35, -3.86, 8.57], [5.34, 0.09, 8.55], [8.25, 0.22, 8.62], [11.54, 2.27, 10.72], [11.18, 6.33, 10.66], [4.25, 4.86, 10.68], [5.59, 10.46, 10.62], [8.26, -5.46, 10.62], [8.53, -1.76, 10.64], [8.33, 5.97, 10.6], [8.07, 10.27, 10.69], [3.21, 2.76, 10.55], [11.17, -1.48, 10.62], [5.0, -1.69, 10.76], [5.46, 1.93, 10.66], [8.06, 2.27, 10.65]]}, "notes_on_the_results": {"doubts": ["For the Ni vacancy, at the interface: in this narrow cell it can travel through its periodic image, by a closed row of displaced atoms or by leaving a part of itself behind, which is no lone defect's route. Such forms, and the hops whose proposed paths do so, were set aside. "]}, "run_times": ["search for forms and paths on the learned potential PET-MAD, 2 runs (295 atoms): 4,666 to 22,182 s each on 16 vCPUs (AMD EPYC, Intel Xeon).", "r²SCAN relaxations of forms, paths and saddles in the DFT code, 54 runs (295 atoms): 354 to 9,174 s each on 16 vCPUs (AMD EPYC, AMD EPYC 9755, Intel Xeon, Intel Xeon 6975P-C, Intel Xeon Platinum 8175M, Intel Xeon Platinum 8375C, Intel Xeon Platinum 8488C).", "search for forms and paths on the learned potential PET-MAD, 12 runs (127 to 295 atoms): 6 to 2,553 s each on 8 vCPUs (AMD EPYC, Intel Xeon).", "r²SCAN single point, with a search for lower electronic states, in the DFT code, 17 runs (127 to 295 atoms): 35 to 113 s each on one H100.", "PBEsol stresses of the perfect crystal, for its lattice, in the DFT code (2 atoms): 5 s on 16 vCPUs (AMD EPYC).", "PBEsol single point, with a search for lower electronic states, in the DFT code, 4 runs (295 atoms): 43 to 55 s each on one H100.", "RPBE stresses of the perfect crystal, for its lattice, in the DFT code (2 atoms): 7 s on 16 vCPUs (AMD EPYC).", "RPBE single point, with a search for lower electronic states, in the DFT code, 4 runs (295 atoms): 47 to 53 s each on one H100.", "r²SCAN single point, with a search for lower electronic states, in the DFT code, 9 runs (127 to 296 atoms): 31 to 91 s each on one H200.", "PBEsol single point, with a search for lower electronic states, in the DFT code, 4 runs (127 to 296 atoms): 17 to 43 s each on one H200.", "RPBE single point, with a search for lower electronic states, in the DFT code, 4 runs (127 to 296 atoms): 18 to 45 s each on one H200.", "r²SCAN relaxations of forms, paths and saddles in the DFT code, 6 runs (127 atoms): 150 to 502 s each on 8 vCPUs (AMD EPYC)."]}